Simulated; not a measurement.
{"material": "Pm-3n Mo₃Ge(100) on P4₂/ncm AuI(001)", "family": "metals on semiconductors and insulators", "design": {"substrate": "AuI", "film": "Mo3Ge", "fit": 1}, "method": "One abrupt interface between two stoichiometric slabs in vacuum, at 0 K, with the film strained to the substrate. Each crystal was relaxed beforehand in r²SCAN+rVV10 in VASP. The learned potential PET-MAD ranked its faces and endings, and with D3 chose the arrangement, and but for a ferromagnet set the film's thinning and inner displacements and each slab's far face, which DFT holds as they are. r²SCAN+rVV10 in our DFT code (PAW, 480 eV, dipole correction) relaxed up to 6 Å on each side of the interface, and the same atoms of each slab alone, for up to three pairs of endings. The values are those of the pair with the highest work of separation less what its two cuts cost in the potential. Band edges are those of the unstrained bulk crystals in HSE06, plus any spin–orbit shift from r²SCAN in VASP, lined up by the atoms' potentials in each slab's middle, and followed to the interface along any field there.", "check_against_measurements": {"summary": "The barriers were compared with published measurements on 249 pairs, whatever face was measured and with a pair's two barriers related by its measured gap, and were 0.45 eV off for electrons and 0.53 for holes (root mean square), with the largest misses on wide gaps. Their differences between two substrates under one metal beat predicting none, though for electrons only narrowly without the gaps of over 5 eV, but those between two metals on one substrate didn't: they were 0.44 eV off against 0.38, though 70% of those measured at 0.2 eV or more had the right sign. The works were compared with those of 62 pairs, mostly from liquid drops on ceramics or glass and then raised by 28% (the median by which the solid metals' calculated surface energies exceed their liquids' measured surface tensions), and were 0.76 J/m² too high on average, most of all on nitrides, SiC and diamond, and their differences were worse than predicting none (1.04 against 0.54 J/m²). The dipole is unchecked. Where two metals' barriers were calculated to differ by 0.65 eV or more, the measured difference was typically a third of that, so a ranking of metals is the calculation's, and may not hold in real contacts. The 25 electron barriers that were calculated at 0.6 eV or less, with 1.5 eV or more for holes, were 0.5 eV too low on average. About a fifth of the library was added after this comparison: most of its magnets, ordered alloys and semimetals, every crystal of over 24 atoms, and those with Pr, Nd or a noble gas. Eleven electron barriers with those metals, seven of them Cr's, were then 0.77 eV off, or 0.43 without Cr on BN, which was 2.2 eV too low. Three more were stopped unfinished.", "properties": {"electron barrier": {"bar": "missed, with an error in a change of substrate of 0.63 eV, against a bar of 0.40 and 1.31 for predicting no change", "least_change_taken_as_resolved": "0.65 eV"}, "hole barrier": {"bar": "missed, with an error in a change of substrate of 0.80 eV, against a bar of 0.40 and 1.71 for predicting no change", "least_change_taken_as_resolved": "0.8 eV"}}, "failed": {"a barrier's change between two metals on one substrate": "an error of 0.44 eV, against a bar of 0.40 and 0.38 for predicting no change", "work of separation": "an error in a change of 1.04 J/m², against a bar of 0.45 and 0.54 for predicting no change"}}, "warnings": ["Nothing tests whether the two crystals would react, or whether this interface could be grown. Other faces, endings or oxygen contents can give very different values."], "caution": "Some of these results are doubtful; see the notes after them.", "substrate": {"formula": "AuI", "space_group": "P4_2/ncm", "lattice_lengths_A": [4.278, 4.278, 13.999], "face": "(001)", "cells_in_the_ending": 1, "outer_planes_before_relaxing": "I, Au₂ at 2.1 Å", "hse06_gap_eV": 2.1, "spin_orbit_coupling_included": true, "bare_ionisation_energy_eV": 5.13, "bare_electron_affinity_eV": 3.03}, "film": {"formula": "Mo3Ge", "space_group": "Pm-3n", "lattice_lengths_A": [4.932, 4.932, 4.932], "face": "(100)", "cells_in_the_ending": 1, "outer_planes_before_relaxing": "Mo, Mo₂Ge at 1.2 Å, Mo at 2.5 Å", "bare_work_function_eV": 4.05}, "fit": "4 cells of Mo₃Ge(100) on 5 of AuI(001), with [001] along [120], in 91.5 Å² and 140 atoms; the film is strained by −3.0% and −3.0% in the plane and +1.7% along its normal", "values": {"electron_barrier_eV": 2.0, "hole_barrier_eV": 0.1, "work_of_separation_J_per_m2": 1.99, "shortest_distance_across_A": 2.64, "interface_dipole_eV": -0.99}, "standard_errors": {"electron_barrier_eV": 0.2, "hole_barrier_eV": 0.2}, "definitions": {"electron_barrier_eV": "The substrate's conduction edge less the Fermi level.", "hole_barrier_eV": "The Fermi level less the substrate's valence edge.", "work_of_separation_J_per_m2": "The energy to part the interface into two relaxed slabs, with the film still strained.", "shortest_distance_across_A": "The shortest distance between an atom of the substrate and one of the film.", "interface_dipole_eV": "How far joining raises the film's levels against the substrate's, from where a common vacuum level puts them.", "standard_errors": "Rough allowances for tied endings, a field in a slab or charge in r²SCAN's bands. They aren't statistical, and leave out the method's own error."}, "search": ["the learned potential PET-MAD, with D3's dispersion, relaxed 32 placings of 2 pairs of endings, and has a work of separation of 1.60 J/m² for this one", "AuI ends, before relaxing and in one cell of its face, in I, Au₂ at 2.1 Å", "Mo₃Ge ends, before relaxing and in one cell of its face, in Mo, Mo₂Ge at 1.2 Å, Mo at 2.5 Å"], "other_endings": ["in the same DFT with Mo₃Ge ending in Mo₂Ge, Mo at 1.2 Å, Mo₂Ge at 2.5 Å, which ranks 1.47 J/m² behind: electron barrier 1.70 eV, hole barrier 0.41 eV, dipole +0.04 eV and work of separation 0.51 J/m²"], "bonding": "shortest distance across 2.64 Å (Ge–Au, the film's atom first); contacts within 1.17 times their covalent radii and 0.7 Å of both atoms' shortest: Ge–Au 2.2 per nm² at 2.64–2.65 Å, Mo–Au 13.1 per nm² at 2.72–3.05 Å, Mo–I 15.3 per nm² at 2.77–3.14 Å", "structure": {"cell_A": [[4.278, 8.555, 0.0], [-8.555, 4.278, 0.0], [0.0, 0.0, 46.08]], "symbols": "I Au Au I I Au Au I I Au Au I I Au Au I I Au Au I I Au Au I I Au Au I I Au Au I I Au Au I I Au Au I I Au Au I I Au Au I I Au Au I I Au Au I I Au Au I Mo Mo Ge Mo Mo Mo Ge Mo Mo Mo Ge Mo Mo Mo Ge Mo Mo Mo Ge Mo Mo Mo Ge Mo Mo Mo Ge Mo Mo Mo Ge Mo Mo Mo Ge Mo Mo Mo Ge Mo Mo Mo Ge Mo Mo Mo Ge Mo Mo Mo Ge Mo Mo Mo Ge Mo Mo Mo Ge Mo Mo Mo Ge Mo Mo Mo Ge Mo Mo Mo Ge Mo Mo Mo Ge Mo Mo Mo Ge Mo", "substrate_atoms": 60, "positions_from_the_learned_potential_A": [[-4.28, 6.42, 7.14], [-3.21, 5.35, 9.3], [-1.07, 7.49, 9.3], [-2.14, 4.28, 11.46], [-4.28, 6.42, 14.17], [-1.07, 5.35, 16.32], [-3.21, 7.49, 16.32], [-2.14, 4.28, 18.46], [-4.23, 6.42, 20.88], [-3.5, 5.94, 24.84], [-1.49, 6.32, 23.1], [-3.48, 3.36, 26.35], [-4.28, 10.7, 7.14], [-3.21, 9.63, 9.3], [-5.34, 3.21, 9.3], [-2.14, 8.56, 11.46], [-4.28, 10.69, 14.17], [-1.07, 9.62, 16.32], [-3.21, 11.76, 16.32], [-2.14, 8.56, 18.46], [-3.98, 10.7, 22.51], [-3.3, 8.35, 23.58], [-4.41, 4.3, 22.47], [-1.35, 7.92, 26.34], [0.0, 2.14, 7.14], [-7.49, 5.35, 9.3], [-5.34, 7.49, 9.3], [-6.42, 4.28, 11.46], [-0.0, 2.14, 14.17], [-5.35, 5.35, 16.32], [1.07, 3.21, 16.32], [-6.42, 4.28, 18.46], [-0.27, 2.14, 21.23], [1.06, 2.89, 25.14], [-5.68, 6.88, 23.2], [-6.73, 4.72, 26.21], [0.0, 6.42, 7.14], [1.07, 5.35, 9.3], [3.21, 7.49, 9.3], [2.14, 4.28, 11.46], [-0.0, 6.42, 14.17], [-5.35, 9.62, 16.32], [1.07, 7.49, 16.32], [2.14, 4.28, 18.46], [0.49, 6.58, 21.36], [0.9, 4.63, 23.15], [-7.2, 4.6, 22.93], [-4.81, 9.46, 26.29], [-4.28, 2.14, 7.14], [1.07, 9.63, 9.3], [-1.07, 3.21, 9.3], [2.14, 8.56, 11.46], [0.0, 10.69, 14.17], [-1.07, 1.07, 16.32], [-3.21, 3.21, 16.32], [2.14, 8.56, 18.46], [0.15, 10.35, 23.07], [-1.19, 1.43, 23.61], [-0.75, 4.86, 25.35], [2.32, 8.56, 25.79], [-2.06, 2.72, 38.72], [0.08, 1.64, 38.72], [0.08, 4.32, 38.94], [-2.06, 5.39, 37.84], [-0.45, 3.25, 36.42], [0.62, 5.39, 36.42], [-3.13, 3.25, 36.37], [-2.06, 5.39, 35.23], [-2.06, 2.72, 33.95], [0.08, 1.65, 33.95], [0.08, 4.32, 33.95], [-2.06, 5.39, 32.72], [-0.45, 3.26, 31.44], [0.62, 5.38, 31.43], [-3.12, 3.25, 31.48], [-2.04, 5.39, 30.2], [-1.99, 2.76, 29.05], [0.08, 1.73, 29.07], [0.06, 4.32, 28.05], [-2.14, 5.47, 27.69], [0.08, 6.99, 38.72], [2.22, 5.92, 38.72], [2.22, 8.6, 38.94], [0.08, 9.67, 37.84], [1.69, 7.53, 36.42], [-1.52, 1.11, 36.42], [-0.99, 7.53, 36.37], [0.08, 9.67, 35.23], [0.08, 6.99, 33.95], [2.22, 5.93, 33.95], [2.22, 8.6, 33.95], [0.08, 9.67, 32.74], [1.69, 7.52, 31.45], [-1.52, 1.12, 31.47], [-0.98, 7.53, 31.47], [0.09, 9.67, 30.23], [0.09, 6.93, 29.02], [2.14, 5.87, 29.02], [2.25, 8.59, 28.97], [0.21, 9.63, 27.77], [-6.34, 4.85, 38.72], [-4.19, 3.78, 38.72], [-4.2, 6.46, 38.94], [-6.33, 7.53, 37.84], [-4.73, 5.39, 36.42], [-3.66, 7.52, 36.42], [-7.4, 5.39, 36.37], [-6.34, 7.53, 35.23], [-6.34, 4.85, 33.95], [-4.2, 3.79, 33.95], [-4.2, 6.46, 33.95], [-6.33, 7.53, 32.72], [-4.73, 5.39, 31.46], [-3.66, 7.53, 31.47], [-7.4, 5.38, 31.47], [-6.34, 7.53, 30.2], [-6.35, 4.85, 28.95], [-4.19, 3.79, 29.02], [-4.19, 6.46, 28.9], [-6.28, 7.46, 27.72], [-4.2, 9.13, 38.72], [-2.06, 8.06, 38.72], [-2.06, 10.74, 38.94], [-4.2, 11.81, 37.84], [-2.59, 9.67, 36.42], [-5.8, 3.25, 36.42], [-5.26, 9.67, 36.37], [-4.2, 11.81, 35.23], [-4.2, 9.13, 33.95], [-2.06, 8.06, 33.95], [-2.06, 10.74, 33.95], [-4.2, 11.8, 32.73], [-2.59, 9.67, 31.45], [-5.8, 3.25, 31.45], [-5.26, 9.67, 31.46], [-4.19, 11.8, 30.22], [-4.2, 9.14, 28.99], [-2.06, 8.08, 29.02], [-2.05, 10.74, 28.83], [-4.26, 11.84, 27.73]], "relaxed_positions_A": [[-4.28, 6.42, 7.14], [-3.21, 5.35, 9.3], [-1.07, 7.49, 9.3], [-2.14, 4.28, 11.46], [-4.28, 6.42, 14.17], [-1.07, 5.35, 16.32], [-3.21, 7.49, 16.32], [-2.14, 4.28, 18.46], [-4.36, 6.3, 20.73], [-4.54, 5.5, 26.21], [-3.49, 6.27, 23.82], [-2.59, 3.4, 25.8], [-4.28, 10.7, 7.14], [-3.21, 9.63, 9.3], [-5.34, 3.21, 9.3], [-2.14, 8.56, 11.46], [-4.28, 10.69, 14.17], [-1.07, 9.62, 16.32], [-3.21, 11.76, 16.32], [-2.14, 8.56, 18.46], [-5.32, 10.93, 22.22], [-4.93, 8.4, 22.15], [-4.45, 4.01, 21.94], [-1.44, 8.15, 25.78], [0.0, 2.14, 7.14], [-7.49, 5.35, 9.3], [-5.34, 7.49, 9.3], [-6.42, 4.28, 11.46], [0.0, 2.14, 14.17], [-5.35, 5.35, 16.32], [1.07, 3.21, 16.32], [-6.42, 4.28, 18.46], [0.19, 2.27, 21.24], [0.41, 1.97, 25.87], [-5.94, 7.07, 24.45], [-6.44, 3.32, 24.91], [0.0, 6.42, 7.14], [1.07, 5.35, 9.3], [3.21, 7.49, 9.3], [2.14, 4.28, 11.46], [0.0, 6.42, 14.17], [-5.35, 9.62, 16.32], [1.07, 7.49, 16.32], [2.14, 4.28, 18.46], [-1.02, 5.99, 22.69], [0.32, 4.08, 24.01], [-7.17, 4.91, 22.95], [-4.64, 9.59, 25.92], [-4.28, 2.14, 7.14], [1.07, 9.63, 9.3], [-1.07, 3.21, 9.3], [2.14, 8.56, 11.46], [0.0, 10.69, 14.17], [-1.07, 1.07, 16.32], [-3.21, 3.21, 16.32], [2.14, 8.56, 18.46], [0.23, 10.05, 22.32], [-1.3, 1.6, 23.39], [0.87, 5.56, 26.19], [2.26, 8.45, 25.39], [-1.77, 2.9, 38.32], [0.38, 1.83, 38.32], [0.37, 4.51, 38.54], [-1.76, 5.58, 37.44], [-0.16, 3.44, 36.02], [0.91, 5.57, 36.02], [-2.83, 3.44, 35.97], [-1.76, 5.58, 34.83], [-1.76, 2.9, 33.55], [0.37, 1.84, 33.55], [0.37, 4.51, 33.55], [-1.77, 5.58, 32.32], [-0.16, 3.44, 31.04], [0.9, 5.58, 31.03], [-2.82, 3.43, 31.03], [-1.77, 5.59, 29.78], [-1.78, 2.9, 28.49], [0.37, 1.8, 28.58], [0.34, 4.46, 28.52], [-1.7, 5.69, 27.34], [0.37, 7.18, 38.32], [2.52, 6.11, 38.32], [2.51, 8.79, 38.54], [0.38, 9.85, 37.44], [1.98, 7.72, 36.02], [-1.23, 1.3, 36.02], [-0.69, 7.72, 35.97], [0.37, 9.86, 34.83], [0.37, 7.18, 33.55], [2.51, 6.11, 33.55], [2.51, 8.79, 33.55], [0.38, 9.86, 32.32], [1.98, 7.71, 31.02], [-1.23, 1.29, 31.03], [-0.7, 7.72, 31.06], [0.35, 9.87, 29.77], [0.37, 7.16, 28.59], [2.5, 6.11, 28.57], [2.51, 8.78, 28.54], [0.43, 9.75, 27.3], [-6.04, 5.04, 38.32], [-3.9, 3.97, 38.32], [-3.9, 6.65, 38.54], [-6.04, 7.72, 37.44], [-4.43, 5.58, 36.02], [-3.37, 7.71, 36.02], [-7.11, 5.58, 35.97], [-6.04, 7.72, 34.83], [-6.04, 5.04, 33.55], [-3.91, 3.97, 33.55], [-3.9, 6.65, 33.55], [-6.04, 7.72, 32.31], [-4.44, 5.58, 31.03], [-3.37, 7.72, 31.03], [-7.11, 5.57, 31.07], [-6.06, 7.72, 29.79], [-6.06, 5.05, 28.6], [-3.91, 3.99, 28.59], [-3.9, 6.7, 28.5], [-6.12, 7.58, 27.33], [-3.91, 9.32, 38.32], [-1.76, 8.25, 38.32], [-1.76, 10.92, 38.54], [-3.9, 11.99, 37.44], [-2.3, 9.86, 36.02], [-5.51, 3.44, 36.02], [-4.97, 9.85, 35.97], [-3.9, 11.99, 34.83], [-3.9, 9.32, 33.55], [-1.77, 8.25, 33.55], [-1.76, 10.92, 33.55], [-3.91, 11.99, 32.3], [-2.29, 9.87, 31.01], [-5.5, 3.43, 31.0], [-4.97, 9.86, 31.05], [-3.89, 11.99, 29.76], [-3.91, 9.35, 28.58], [-1.73, 8.27, 28.55], [-1.77, 10.96, 28.34], [-3.95, 12.13, 27.22]], "largest_force_eV_per_A": 0.057}, "notes_on_the_results": {"known_limit": "The crystals have begun to react or mix, which the values include, where atoms have lost at least half of their shortest bonds to their own crystal and are bonded to the other: 1 I of AuI (from Au to Mo) and 1 Au of AuI (from I to Mo). Against measurements of liquid metals on crystals with a gap, this method's works of separation did worse than predicting no change. They are those of ideal, clean faces, and can be many times the measured ones, above all on diamond, SiC and nitrides. Where a line on other endings gives only their values, their warnings weren't printed. Such an ending may have a field, charge in its bands, next to no gap or rearranged atoms, as about half of those in a test of junctions did.", "warnings": ["The Fermi level has reached r²SCAN's own valence band, whose carriers hold it back, so the barriers are less sure. The edges are read just behind the relaxed atoms.", "The interface has rearranged, moving an atom of Au in AuI by 4.2 Å. The work includes that, and another search could end elsewhere."]}, "run_times": ["structure search with the learned potential PET-MAD and D3 (140 atoms): 319 s on 16 vCPUs (AMD EPYC).", "r²SCAN+rVV10 potentials and edges of a bulk crystal in our DFT code (8 atoms): 5 s on 16 vCPUs (AMD EPYC).", "HSE06 band edges of a bulk crystal in our DFT code (8 atoms): 18 s on 16 vCPUs (AMD EPYC).", "r²SCAN+rVV10 relaxation of a slab in our DFT code, 6 runs (60 to 140 atoms): 80 to 1,720 s each on 16 vCPUs (AMD EPYC, Intel Xeon).", "r²SCAN+rVV10 single point of a slab in our DFT code, 2 runs (140 atoms): 309 to 365 s each on 60 vCPUs (AMD EPYC, Intel Xeon).", "r²SCAN+rVV10 single point of a slab in our DFT code, 3 runs (60 to 80 atoms): 88 to 137 s each on 16 vCPUs (AMD EPYC, Intel Xeon)."]}